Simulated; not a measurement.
{"reaction": "PtCl2(CO)2 + (CH3)3CNH2 → Pt((CH3)3CNH)Cl(CO)2 + HCl", "what": "Protolysis in the gas: the (CH3)3CNH of (CH3)3CNH2 takes the place of Cl on Pt, and that leaves with its H.", "about": "One reaction of two uncharged molecules in the gas. The first is a precursor for atomic layer or chemical vapour deposition, a fragment of one or the product of its earlier exchanges, and the other a co-reactant, etchant, by-product or radical that it may meet. Such reactions run where doses overlap, and are only analogues of those on a surface. The reaction was listed by rule, so the same pair may react faster in another way, and its molecules may never have been made. Each is taken as a monomer, though some, such as BH3 and many of Al's, dimerise. Formulas show which atoms are joined, and no multiple bonds.", "method": {"program": "PySCF 2.15.1, in Gaussian basis sets with density fitting. Elements beyond Kr have scalar-relativistic core potentials, and lighter ones no relativity.", "search": "The learned potential OrbMol-v2 searched each molecule's shapes, conformers and spins. It sought the path from random guesses with the bonds half made, and by drawing the free molecules together, and followed each saddle down on both sides. Isomers of one complex are taken to interconvert freely.", "structures": "The lowest few forms of each molecule and the lowest path's saddles were relaxed in ωB97X-D3(BJ), in def2-TZVP with def2-SVP on C and H. So were that path's intermediates, and the reactants' complex and the deepest one where the potential binds them by over 34 kJ/mol, in one whole spin. That functional also gave the harmonic vibrations (by finite differences), the dipoles, the Mayer bond orders and the Hirshfeld charges, whose free atoms are spherical, spin-restricted Hartree–Fock ones.", "energies": "Single points on those structures in def2-TZVPD, with no counterpoise correction. ωB97M-V is the main method, and each molecule has the spin that is lowest in it. Open shells are unrestricted, and so is a singlet saddle, pair's complex or molecule with a partly filled d shell, where ωB97X-D3(BJ) finds that lower. Those states were tested for stability only in that functional, from which the others start. The d⁰ molecules of Cr, Ru and Os were tested too, unless a doubt says otherwise, but are taken as open shells only where all four functionals prefer that by 8 kJ/mol or more, since exact exchange favours it. Other singlet molecules are restricted and untested. r²SCAN has no exact exchange, and usually puts barriers too low. Spin–orbit coupling is left out, but for the levels of free O, OH and halogen atoms, which are from separate first-order PBE0 runs in our DFT code.", "thermal_terms": "Ideal gases at 1 bar, of rigid rotors with unscaled harmonic vibrations, each in one conformer. The entropy of modes under about 100 cm⁻¹ is damped by Grimme's formula. All the methods share these terms."}, "known_errors": ["Against measurements on small molecules, ωB97M-V missed three of our five marks. Its reaction enthalpies are off by 7 kJ/mol on average (8%) in 27 cases with no transition metal, which passed, and by 20 (24%) in 14 with one, which missed. Its 16 rates of abstraction are off threefold on average, which passed. Its 12 other rates are off twentyfold, and their changes between like cases by 106%, which missed. The worst are its only two of transition metals: Ti(NMe2)4 with NH3 is ten million times too slow, for no known reason, and Fe(CO)4 with H2, which changes spin, 20,000 times too fast. Its 20 activation energies are off by 7 kJ/mol (42%), which missed. In that order CCSD(T), which lacks that Ti case, is off by 6%, 16%, elevenfold, eightfold and 21%. Four more cases have no calculated rate. Nearly all the rates are of silanes and germanes, and none is of Mo, W, Ru, Rh or Ir, nor of an exchange between centres, a silylation, an addition to an oxo or a transfer of O.", "In 47 random cases with a rate, most of them small, a separate search from other random starts gave one over ten times higher in 1 (2%), by 300,000 times, and over ten times lower in 2.", "DFT refines only the potential's lowest saddle for a stage, unless that fails. "], "molecules": {"PtCl2(CO)2": {"spin": "singlet", "reacting_bonds": ["Pt–Cl 2.28 Å, order 0.81"], "charges_e": ["Pt +0.33"], "dipole_D": 5.68, "symmetry_number": 2}, "(CH3)3CNH2": {"spin": "singlet", "reacting_bonds": ["H–N 1.02 Å, order 0.99"], "dipole_D": 1.29, "symmetry_number": 1}, "Pt((CH3)3CNH)Cl(CO)2": {"spin": "singlet", "reacting_bonds": ["Pt–N 2.00 Å, order 0.81"], "charges_e": ["Pt +0.35"], "dipole_D": 3.52, "symmetry_number": 1}, "HCl": {"spin": "singlet", "reacting_bonds": ["H–Cl 1.28 Å, order 0.99"], "dipole_D": 1.26, "symmetry_number": 1}}, "reaction_enthalpy_at_298_K_kJ_mol": {"ωB97M-V": 75.8, "PW6B95-D3(BJ)": 75.8, "PBE0-D3(BJ)": 75.3, "r²SCAN-D4": 70.5, "range": "5.3 kJ/mol, 7% of their mean size", "signs": "agree"}, "of_which_zero_point_kJ_mol": -11.0, "reaction_entropy_at_298_K_J_mol_K": -32.1, "ωB97M-V_reaction_free_energy_at_1_bar_kJ_mol": {"100 °C": 88.4, "200 °C": 92.4, "300 °C": 96.3, "400 °C": 100.2}, "paths": [{"whole_spin": "singlet", "tries": 368, "path": "None was found, which doesn't show that the reaction is slow.", "lowest_complexes_found": [{"what": "the reactants' complex", "enthalpy_over_the_free_reactants_at_298_K_kJ_mol": {"ωB97M-V": -32.1, "PW6B95-D3(BJ)": -30.3, "PBE0-D3(BJ)": -30.7, "r²SCAN-D4": -29.9, "range": "2.2 kJ/mol, 7% of their mean size", "signs": "agree"}, "entropy_at_298_K_J_mol_K": -162.4, "parting": ["Pt–Cl 2.29 Å, order 0.80", "H–N 1.02 Å, order 0.98"], "forming": ["Pt–N 3.56 Å, order 0.00", "H–Cl 5.47 Å, order 0.00"], "charge_on_the_first_reactants_atoms_e": -0.04}]}], "run_times": ["search over shapes, conformers and spins, with the learned potential OrbMol-v2, 4 runs (2 to 21 atoms): 10 to 112 s each on 4 vCPUs (AMD EPYC).", "ωB97X-D3(BJ) relaxations and vibrations, and single points in four functionals, in PySCF, 2 runs (7 to 21 atoms): 2,332 to 2,478 s each on 16 vCPUs (AMD EPYC).", "ωB97X-D3(BJ) relaxations and vibrations, and single points in four functionals, in PySCF, 2 runs (2 to 16 atoms): 8 to 340 s each on 4 vCPUs (AMD EPYC).", "search for a reaction's path, with the learned potential OrbMol-v2, 3 runs (23 atoms): 1,149 to 3,930 s each on 16 vCPUs (AMD EPYC).", "ωB97X-D3(BJ) relaxation of a complex, its vibrations, and single points in four functionals, in PySCF (23 atoms): 2,455 s on 16 vCPUs (Intel Xeon)."]}